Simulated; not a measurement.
{"formula": "BaCa4", "space_group": "R-3m", "property": "plasma frequency and Fermi velocity", "method": {"name": "r²SCAN", "program": "The DFT code and BoltzTraP2 26.3.1", "known_error": "In our tests on 28 metals, its plasma frequencies missed the measured ones by 13% in the median and were mostly too high, most of all in the magnets Fe and FeSn, at 1.7 and 2.6 times the measured."}, "notes": ["BoltzTraP2 interpolated the bands from 2520 irreducible k-points. The sums over the Fermi surface are at 300 K, without spin–orbit coupling. The plasma frequency is Drude's, unscreened. All electrons are taken to have one mean free path λ, which isn't calculated. Correlations that make electrons heavier are left out.", "These are the figures of the magnetic order that is given, and can change much with that order."], "caution": "The crystal's structure or ground state is in some doubt; see the notes after the results.", "values": {"plasma_frequency_eV": 1.51, "rms_fermi_velocity_1e5_m_per_s": 2.31, "resistivity_times_mean_free_path_1e-16_ohm_m2": 56.3, "lowest_plasma_frequency_eV": 1.5, "highest_plasma_frequency_eV": 1.51, "resistivity_times_mean_free_path_along_best_axis_1e-16_ohm_m2": 55.7, "resistivity_times_mean_free_path_along_worst_axis_1e-16_ohm_m2": 57.6}, "structure": {"cell": {"a": 4.027, "c": 50.166}, "sites": [["Ba", "3a", 0, 0, 0], ["Ca", "6c", 0, 0, 0.1988], ["Ca", "6c", 0, 0, 0.4039]], "relaxed_in": "r²SCAN", "starting_structure": "a guess, made by putting other elements into another crystal's structure, and relaxing or resizing it with learned potentials"}, "ground_state": {"method": "r²SCAN", "program": "dft", "energy_above_hull_meV_per_atom": 21, "magnetic_order": "antiferromagnetic"}, "notes_on_the_results": {"notes": ["The plasma frequency is 1.51 eV in the ab plane and 1.50 along c, with a root mean square of 1.51. On their own k-mesh, these sums have 0.77 states per eV and atom at the Fermi level.", "The resistivity times λ is 55.7 × 10⁻¹⁶ Ω m² in the ab plane and 57.6 along c, with a harmonic mean of 56.3.", "The remaining notes are on the crystal's structure and ground state.", "Only some starts reach its moments, and DFT often gives such a metal moments that the real one lacks, so this one's may not be real."]}, "run_times": {"this_property": ["r²SCAN single point with band energies, 13 runs (10 atoms, 256 k-points, spin-polarised): from 28 s (bands at 60 k-points) to 2.3 min (bands at 981 k-points) on 16 vCPUs (AMD EPYC), summing to 18 min.", "BoltzTraP2, band interpolation and Boltzmann transport, 6 runs (10 atoms): from 3 s (26 bands, 21 irreducible k-points) to 46 s (28 bands, 2,520 irreducible k-points) on 4 vCPUs (Intel Xeon), summing to 73 s.", "Together these used 4.8 vCPU-hours."]}}